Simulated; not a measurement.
{"property": "segregation of a dopant, solute or vacancy to a planar fault", "host": "Ir", "host_structure": "fcc", "fault": "top of the slip by 1/6[1 1 -2] on (1 1 1)", "guest": "S on a site of Ir", "series": ["Guests on sites of Ir at the top of the slip by 1/6[1 1 -2] on (1 1 1) in fcc Ir"], "definition": "A segregation energy is that of the cell with the guest at a site, less that with it at the reference, 10.0 Å from the fault's middle. A negative one means that the fault binds the guest. The crystal has slipped by 0.58 of the vector, where its energy is highest, so a negative one lowers the barrier to slip.", "method": "r²SCAN in our DFT code, with plane waves and PAW, in a fixed periodic cell of 120 sites, in which the faults lie 22 Å apart and the guest 9.4 Å from its images. The learned potential PET-MAD, which knows no charge, relaxed 15 starts, with the guest or its neighbours pushed off each site. r²SCAN relaxed every atom, from each ideal site and from a form off it, keeping each start's symmetry, with each atomic plane's centre held sideways. The plane waves faded out smoothly about a cutoff of 570 eV, with Gaussian smearing of 0.2 eV, and energies are taken to zero width. It was relaxed on 4×4×1 k-points, and its energy is on 7×7×2. Our DFT code's search for lower electronic states ran on each final structure, on the coarser mesh, and included magnetic ones. PBEsol and RPBE repeated the main sites as single points on r²SCAN's structures, at 330 and 330 eV. The structures were scaled by 0.996 for PBEsol and 1.011 for RPBE, which brings the pure host to that functional's own volume. As one of a random few per cent, r²SCAN's single points were repeated in VASP 6.6.1, at 520 eV and from our DFT code's moments, on the coarser mesh and with our DFT code's change to the finer one added. There is no spin–orbit coupling, and no vibration or temperature. Neighbours are listed out to 3.32 Å, or to 1.22 times the nearest one's distance if that is more.", "known_errors": "These segregation energies haven't been checked against measurements. Wider or longer cells, or denser k-meshes, moved the energies of ten substitutional solutes in nonmagnetic elemental metals by 0.005 eV (5%) on average, and at most by 0.02. Larger cells weren't tried in compounds. A search with three times the starts and no symmetry changed one of 13 cases drawn at random, none of them an interstitial, by over 0.01 eV. That was Ni in TiN, by 0.06, which can leave its site in several directions. A metal's expansion is an estimate, corrected by the finer mesh's stress and a guessed stiffness, and can differ by 0.05 Å from its relaxed structure's.", "doubts": ["Some of these results are doubtful; see the notes after them."], "segregation_energy_on_the_site_nearest_the_fault's_middle_eV": {"r2SCAN": -0.594, "PBEsol": -0.545, "RPBE": -0.528, "r2SCAN in VASP": -0.594}, "agreement": "The methods agree on the sign. They span 0.066, or 12% of their mean size.", "sites": [{"height_ang": -1.16, "segregation_energy_eV": {"r2SCAN": -0.594, "PBEsol": -0.545, "RPBE": -0.528, "r2SCAN in VASP": -0.594}, "r2SCAN": {"without_the_guest": {"neighbours_ang": "2 Ir at 2.695, 3 Ir at 2.707, 6 Ir at 2.719, 1 Ir at 3.220", "bader_charge_e": -0.02}, "neighbours_ang": "1 Ir at 2.278, 1 Ir at 2.296, 1 Ir at 2.302, 1 Ir at 2.720, 2 Ir at 2.758, 1 Ir at 2.833, 1 Ir at 3.088, 2 Ir at 3.143, 1 Ir at 3.221, 1 Ir at 3.235, 1 Ir at 3.298", "move_off_the_site_ang": 0.6, "bader_charge_e": -0.2, "segregation_on_the_coarser_mesh_eV": -0.567}}, {"height_ang": -3.37, "segregation_energy_eV": {"r2SCAN": -0.32, "PBEsol": -0.304, "RPBE": -0.295, "r2SCAN in VASP": -0.319}, "r2SCAN": {"without_the_guest": {"neighbours_ang": "3 Ir at 2.707, 9 Ir at 2.718", "bader_charge_e": 0.02}, "neighbours_ang": "1 Ir at 2.265, 1 Ir at 2.287, 1 Ir at 2.294, 1 Ir at 2.748, 1 Ir at 2.759, 1 Ir at 2.807, 1 Ir at 2.827, 1 Ir at 2.861, 1 Ir at 2.872, 1 Ir at 3.263, 1 Ir at 3.269, 1 Ir at 3.304", "move_off_the_site_ang": 0.65, "bader_charge_e": -0.14, "segregation_on_the_coarser_mesh_eV": -0.306}}, {"height_ang": -5.58, "segregation_energy_eV": {"r2SCAN": 0.037}, "r2SCAN": {"without_the_guest": {"neighbours_ang": "12 Ir at 2.718", "bader_charge_e": 0.0}, "neighbours_ang": "2 Ir at 2.331, 2 Ir at 2.395, 1 Ir at 2.689, 1 Ir at 2.811, 1 Ir at 2.817, 1 Ir at 2.942, 2 Ir at 3.138, 2 Ir at 3.200, 1 Ir at 3.309", "move_off_the_site_ang": 0.57, "bader_charge_e": -0.2, "segregation_on_the_coarser_mesh_eV": 0.048}}, {"height_ang": -7.8, "segregation_energy_eV": {"r2SCAN": 0.022}, "r2SCAN": {"without_the_guest": {"neighbours_ang": "12 Ir at 2.719", "bader_charge_e": 0.0}, "neighbours_ang": "1 Ir at 2.338, 1 Ir at 2.343, 1 Ir at 2.375, 1 Ir at 2.380, 1 Ir at 2.726, 1 Ir at 2.810, 1 Ir at 2.823, 1 Ir at 2.916, 1 Ir at 3.155, 1 Ir at 3.160, 2 Ir at 3.194, 1 Ir at 3.302", "move_off_the_site_ang": 0.57, "bader_charge_e": -0.19, "segregation_on_the_coarser_mesh_eV": 0.033}}, {"height_ang": -10.02, "role": "the reference", "stands_at_eV": 0.0, "r2SCAN": {"without_the_guest": {"neighbours_ang": "12 Ir at 2.719", "bader_charge_e": 0.0}, "neighbours_ang": "2 Ir at 2.336, 2 Ir at 2.381, 1 Ir at 2.714, 1 Ir at 2.810, 1 Ir at 2.818, 1 Ir at 2.924, 2 Ir at 3.154, 2 Ir at 3.199, 1 Ir at 3.302", "move_off_the_site_ang": 0.58, "bader_charge_e": -0.19}}], "change_in_the_fault's_energy_for_each_percent_of_those_sites_mJ_per_m2": {"about": "It's an estimate for dilute guests spread at random, with no segregation. One part sums the energies on the 6 atomic planes of Ir nearest the fault, and is uncertain by about 3.3, from the reference alone. The other is from the fault's own stress, as each per cent changes the lattice by +0.055%, taken as alike along all axes.", "r2SCAN": -43.9, "its_parts": {"from_the_sites": -43.9, "from_the_lattice": 0.0}}, "relaxation_volume_at_the_reference_from_the_cell's_pressure_r2SCAN_ang3": 2.4, "clean_fault_r2SCAN": {"energy_mJ_per_m2": 730, "expansion_along_the_normal_ang": 0.07, "volume_for_each_site_ang3": 14.26}, "perfect_crystal_r2SCAN": {"space_group": "Fm-3m (225)", "unstrained_cell_to_which_the_indices_refer": {"a_ang": 3.845, "b_ang": 3.845, "c_ang": 3.845, "alpha": 90.0, "beta": 90.0, "gamma": 90.0}, "bulk_modulus_at_fixed_shape_and_sites_GPa": 377}, "structures_r2SCAN": {"about": "The atoms are those nearest the guest, in Å from it, with z along the fault's normal.", "cell_ang": [[8.157, -4.709, 0.0], [0.0, 9.419, 0.0], [-0.571, 1.24, 22.269]], "at_a_height_of_-1.16_ang": ["S 0.000 0.000 0.000", "Ir 0.357 -0.846 2.085", "Ir 0.898 -2.090 -0.315", "Ir 2.255 0.340 -0.312", "Ir -1.011 1.552 1.992", "Ir 0.927 -0.495 -2.549", "Ir -1.850 -2.023 -0.314", "Ir 0.864 2.682 -0.290", "Ir 1.731 1.531 2.049", "Ir -0.442 1.857 -2.495", "Ir -1.798 -0.499 -2.529", "Ir -2.372 -0.831 2.014", "Ir -3.204 0.324 -0.303", "Ir -1.871 2.698 -0.315", "Ir 3.075 -0.831 2.027", "Ir -0.441 -2.838 -2.506", "Ir 2.265 1.857 -2.505", "Ir -1.010 -3.181 2.019", "Ir 1.730 -3.200 2.044", "Ir 3.619 -2.060 -0.299", "Ir -1.008 -0.043 4.231", "Ir 0.357 3.885 2.032", "Ir -3.124 1.844 -2.491", "Ir 2.293 -2.859 -2.501", "Ir -0.437 -4.413 -0.302", "Ir 3.653 -0.501 -2.506", "Ir -3.715 1.526 2.020", "Ir 1.720 -0.039 4.252", "Ir 0.357 2.310 4.235", "Ir 0.356 -2.416 4.259"], "at_the_reference": ["S 0.000 0.000 0.000", "Ir -1.016 -1.009 -1.844", "Ir 0.368 1.390 -1.843", "Ir -2.331 -0.226 0.420", "Ir -0.968 2.137 0.419", "Ir 1.748 -1.005 -1.817", "Ir -0.962 -2.606 0.429", "Ir 1.780 2.142 0.428", "Ir -1.006 0.583 2.682", "Ir 1.754 -2.588 0.414", "Ir 3.120 -0.220 0.412", "Ir 0.361 -1.774 2.635", "Ir 1.720 0.578 2.635", "Ir -2.379 1.376 -1.830", "Ir 0.367 -3.335 -1.796", "Ir 3.075 1.354 -1.796", "Ir -2.339 -1.770 2.628", "Ir 0.366 2.916 2.627", "Ir -1.005 0.584 -4.060", "Ir -3.734 -0.990 -1.829", "Ir -1.006 3.733 -1.828", "Ir -3.705 2.143 0.403", "Ir 3.052 -1.759 2.614", "Ir 0.354 -1.775 -4.039", "Ir 1.718 0.586 -4.038", "Ir -2.362 -3.340 -1.821", "Ir -3.695 -2.558 0.409", "Ir 0.369 4.485 0.408", "Ir -3.722 0.584 2.623", "Ir -2.364 2.937 2.624"]}, "notes_on_the_results": {"doubts": ["The guest lies 0.58 Å off its site at the reference, and not every direction was tried at each site. "]}, "run_times": ["r²SCAN relaxation of the perfect crystal, in our DFT code (1 atoms): 14 s on 8 vCPUs (AMD EPYC).", "r²SCAN single points of the perfect crystal, in our DFT code (10 atoms): 239 s on 8 vCPUs (AMD EPYC).", "r²SCAN relaxations and single points along a slip, in our DFT code, 2 runs (10 atoms): 245 to 1,993 s each on 16 vCPUs (AMD EPYC).", "a search of a guest's sites and forms on the learned potential PET-MAD (120 atoms): 74 s on 16 vCPUs (AMD EPYC).", "r²SCAN runs of the wide cell without a guest, in our DFT code, 2 runs (120 atoms): 453 to 1,418 s each on 16 vCPUs (AMD EPYC, Intel Xeon).", "r²SCAN relaxation and single point of a guest at one site, in our DFT code, 10 runs (120 atoms): 1,282 to 5,476 s each on 32 vCPUs (AMD EPYC, Intel Xeon).", "PBEsol search for the perfect crystal's volume, in our DFT code (1 atoms): 5 s on 8 vCPUs (AMD EPYC).", "PBEsol single points on r²SCAN's structures, in our DFT code, 3 runs (120 atoms): 991 to 6,265 s each on 16 vCPUs (Intel Xeon).", "RPBE search for the perfect crystal's volume, in our DFT code (1 atoms): 4 s on 8 vCPUs (AMD EPYC).", "RPBE single points on r²SCAN's structures, in our DFT code, 3 runs (120 atoms): 940 to 1,406 s each on 16 vCPUs (AMD EPYC 9755, Intel Xeon)."]}